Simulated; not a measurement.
{"series": "Substitutional P at the 1/2⟨110⟩ 60° dislocation in fcc elements", "what_changes": "the host", "about": "These values are gathered from the members' own records, and the series may have further members that aren't given here. A pair of members is compared in the methods that have both. The methods disagree on it if two put it in opposite orders, each by more than any stated margin, and it's otherwise too close to tell if one is within that margin. Signs are counted likewise. A percentage is null where the mean size is within the margin. Agreement between methods doesn't show that they're right.", "quantities": [{"quantity": "the binding energy at the best place found, in eV (positive for attraction)", "methods_and_checks": ["Plane-wave PAW DFT, on periodic arrays of dislocations 1 to 4 nm apart. PBEsol relaxed the structures, or RPBE those of Fe, Co and Ni, and the other methods are single points. This kind of calculation narrowly missed its check against measurements. r²SCAN gave 9 of 13 bindings within a factor of 1.5 (median error 18%), while H in Al, N in Fe, O in Ta and Ag in Al were 36 to 70% too weak. Differences between like cases had 13 of 16 signs right, but a median error of 53%, where 50% was allowed. That covers only the hosts Al, Fe, Ni, Cu, Ag, Ta and W."], "members": [{"member": "Al", "r²SCAN": 0.41, "RPBE": 0.34}, {"member": "Cu"}, {"member": "Rh"}, {"member": "Ir"}, {"member": "Pt"}, {"member": "Au", "note": "Its record lists doubts.", "RPBE": 0.2}]}]}